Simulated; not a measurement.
{"formula": "Ta6Mo2Os", "space_group": "C2/m", "property": "orbital make-up of the electronic states", "method": {"name": "r²SCAN, with Löwdin's projections of the states", "program": "our DFT code", "known_error": "In our tests on 61 crystals, our DFT code and VASP agreed within 0.05 eV on a centre and 1 point on a share nine times in ten, but another choice of orbitals often changes a share by 10 to 60% of itself, and typically moves a centre by 0.1 eV, or by 0.3 for an early metal's d and 0.7 for a metal's p."}, "notes": ["Our DFT code projects the states on free atoms' orbitals, made orthogonal by Löwdin's method, and our own script averages over energy, so counts and shares are approximate.", "A shell's centre is the mean energy of the middle 80% of its filled states, over all its element's atoms, and its marks are the means around their 10% and 90% points. Its count includes its share of the bonds, so a formally empty shell has one too.", "Energies are from the Fermi level, and states are counted down to −12 eV, or −17 for Ta 5d and Mo 4d. A shell may have gaps between its marks, so its centre is a mean and needn't be a level. Weight in a distant band can pull a mark far out, and the centre too.", "Densities of states are of both spins, and are converged to about 5%, except beside narrow peaks and in dips. Those at the Fermi level are averaged over about 0.1 eV, so beside a steep edge they take in its tail.", "The rest of the states lies in shells that aren't named, such as most elements' outer s, or in no orbital, as between the atoms. Most metals' empty p shells aren't projected on, so their neighbours' counts and shares take in part of that weight.", "These states are calculated without spin–orbit coupling, which would split Os 5d and Ta 5d."], "values": {"filled_shells": {"Ta 5d": {"electrons_per_atom": 3.9, "centre_eV": -2.19, "lower_mark_eV": -4.4, "upper_mark_eV": -0.6}, "Mo 4d": {"electrons_per_atom": 5.4, "centre_eV": -2.04, "lower_mark_eV": -4.2, "upper_mark_eV": -0.6}, "Os 5d": {"electrons_per_atom": 6.9, "centre_eV": -3.13, "lower_mark_eV": -4.6, "upper_mark_eV": -1.2}}, "states_at_the_fermi_level_per_eV_per_atom": 0.44, "mean_states_per_eV_per_atom_in_ranges_from_the_fermi_level": {"−1.5 to 0 eV": 1.15, "−0.3 to 0 eV": 0.59, "0 to 0.3 eV": 0.39, "0 to 1.5 eV": 0.41}, "shares_at_the_fermi_level_percent": {"Ta 5d": 56, "Mo 4d": 16, "Os 5d": 5, "the rest": 23}, "states_at_the_fermi_level_per_eV_per_atom_of_its_element": {"Ta 5d": 0.37, "Mo 4d": 0.31, "Os 5d": 0.19}}, "structure": {"cell": {"a": 13.381, "b": 4.538, "c": 5.416, "beta": 112.52}, "sites": [["Ta", "4i", 0.1135, 0, 0.5467], ["Ta", "4i", 0.2202, 0, 0.1215], ["Ta", "4i", 0.447, 0, 0.2135], ["Mo", "4i", 0.3349, 0, 0.6689], ["Os", "2a", 0, 0, 0]], "relaxed_in": "r²SCAN", "starting_structure": "a guess, made by putting other elements into another crystal's structure, and relaxing or resizing it with learned potentials"}, "ground_state": {"method": "r²SCAN", "program": "our DFT code", "energy_above_hull_meV_per_atom": 0, "magnetic_order": "none"}, "notes_on_the_results": {"notes": ["Within 1.5 eV of the Fermi level the density of states, per eV and atom and averaged over about 0.1 eV, is highest (1.51) at −0.70 eV. Within 1.5 eV of the Fermi level it is lowest (0.30) at +0.40 eV."]}, "run_times": {"this_property": ["Our DFT code, r²SCAN single point with density of states (9 atoms, 448 k-points, 3,328-point k-mesh for the density of states): 74 s on 16 vCPUs (Intel Xeon)."]}}